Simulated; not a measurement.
{"material": "Fm-3m Cs₂PtCl₆(100) on Pbca HfO₂(010)", "family": "junctions of semiconductors and insulators", "design": {"substrate": "HfO2 Pbca", "film": "Cs2PtCl6", "fit": 1}, "method": "One abrupt interface between two stoichiometric slabs in vacuum, at 0 K, with the film strained to the substrate. Indices are on the axes of each space group's standard setting. Each crystal was relaxed beforehand in r²SCAN+rVV10 in VASP. The learned potential PET-MAD ranked its faces and endings, and with D3 chose the arrangement, and but for magnetic metals and some other magnets set the film's thinning and inner displacements and each slab's far face, which DFT holds as they are. r²SCAN+rVV10 in our DFT code (PAW, 480 eV, dipole correction) relaxed up to 6 Å on each side of the interface, and the same atoms of each slab alone, for up to three pairs of endings. The values are those of the pair with the highest work of separation less the cost of its two cuts, which is the potential's less what the bare slabs gain in DFT. Band edges are those of the unstrained bulk crystals in HSE06, plus any spin–orbit shift from r²SCAN in VASP, lined up by the atoms' potentials in each slab's middle, and followed to the interface along any field there.", "check_against_measurements": {"summary": "The valence offsets were compared with published measurements on 103 pairs, whatever face was measured, and the conduction offsets on 40, many of them derived from measured gaps. They were 0.91 and 0.93 eV off (root mean square). Half of the valence offsets were within 0.38 eV, but 19 missed by over 1 eV, and the worst by 3.9 eV. Sorted afterwards, those with a face that is said to be made neutral by a partly filled plane, or with a warning of a field, did no better than predicting no change, and those with a gap of over 6 eV were about 1.2 eV off. The work and the dipole are unchecked. About a fifth of the library was added after this comparison: most of its magnets, ordered alloys and semimetals, every crystal of over 24 atoms, and those with Pr, Nd or a noble gas.", "properties": {"valence offset": {"bar": "missed, with a mean error in a change of 0.92 eV, against a bar of 0.35 and 1.76 for predicting no change", "least_change_taken_as_resolved": "0.95 eV"}, "conduction offset": {"bar": "missed, with a mean error in a change of 0.70 eV, against a bar of 0.35 and 1.42 for predicting no change", "least_change_taken_as_resolved": "0.95 eV"}}}, "known_limit": "Our DFT code often warns that a k-mesh, which is shifted off Γ, lacks the crystal's symmetry. For 107 bulk crystals with that warning, the HSE06 gaps were within 0.1 eV of VASP's. Its effect on the slabs is untested.", "warnings": ["Nothing tests how far the two crystals would react in time, or whether this interface could be grown. Other faces, endings or oxygen contents can give very different values."], "caution": "Some of these results are doubtful; see the notes after them.", "substrate": {"formula": "HfO2", "space_group": "Pbca", "lattice_lengths_A": [5.037, 9.968, 5.214], "face": "(010)", "cells_in_the_ending": 1, "outer_planes_before_relaxing": "O₂, Hf₂ at 0.9 Å, O₂ at 1.8 Å, O₂ at 2.3 Å", "on_the_relaxed_bare_face": "each element's outermost atom lies at a depth of 0.0 Å for O and 1.0 Å for Hf", "hse06_gap_eV": 6.01, "r2scan_rvv10_gap_without_spin_orbit_coupling_eV": 4.88, "spin_orbit_coupling_included": true, "bare_ionisation_energy_eV": 8.65, "bare_electron_affinity_eV": 2.64}, "film": {"formula": "Cs2PtCl6", "space_group": "Fm-3m", "lattice_lengths_A": [10.153, 10.153, 10.153], "face": "(100)", "cells_in_the_ending": 1, "outer_planes_before_relaxing": "CsCl, PtCl₄ at 2.5 Å (the cut goes through a plane of Cs₂Cl₂, and leaves it partly filled, with CsCl)", "on_the_relaxed_bare_face": "each element's outermost atom lies at a depth of 0.0 Å for Cl, 0.1 Å for Cs and 2.3 Å for Pt", "note": "The lattice lengths are the unstrained crystal's, and the bare levels the strained film's.", "hse06_gap_eV": 3.15, "r2scan_rvv10_gap_without_spin_orbit_coupling_eV": 2.18, "spin_orbit_coupling_included": true, "bare_ionisation_energy_eV": 6.27, "bare_electron_affinity_eV": 3.12}, "fit": "1 cell of Cs₂PtCl₆(100) on 2 of HfO₂(010), with [01-1] along [10-1], in 52.5 Å² and 132 atoms; the film is strained by +2.7% and −0.8% in the plane and −0.8% along its normal", "values": {"valence_offset_eV": 0.74, "conduction_offset_eV": -2.12, "work_of_separation_J_per_m2": 0.25, "shortest_distance_across_A": 2.81, "interface_dipole_eV": -1.64, "alignment": "straddling (type I), with the lower conduction edge in Cs₂PtCl₆ and the higher valence edge in Cs₂PtCl₆"}, "standard_errors": {}, "definitions": {"valence_offset_eV": "The film's valence edge less the substrate's.", "conduction_offset_eV": "The film's conduction edge less the substrate's.", "work_of_separation_J_per_m2": "The energy to part the interface into two relaxed slabs, with the film still strained.", "shortest_distance_across_A": "The shortest distance between an atom of the substrate and one of the film.", "interface_dipole_eV": "How far joining raises the film's levels against the substrate's, from where a common vacuum level puts them."}, "search": ["the learned potential PET-MAD, with D3's dispersion, relaxed 32 placings, and has a work of separation of 0.26 J/m² for this one", "HfO₂ ends, before relaxing and in one cell of its face, in O₂, Hf₂ at 0.9 Å, O₂ at 1.8 Å, O₂ at 2.3 Å", "Cs₂PtCl₆ ends, before relaxing and in one cell of its face, in CsCl, PtCl₄ at 2.5 Å (the cut goes through a plane of Cs₂Cl₂, and leaves it partly filled, with CsCl)"], "other_endings": [], "bonding": "shortest distance across 2.81 Å (Cs–O, the film's atom first); contacts within 1.17 times their covalent radii and 0.7 Å of both atoms' shortest: Cs–O 3.8 per nm² at 2.81–3.17 Å, Cl–Hf 1.9 per nm² at 2.97 Å", "structure": {"cell_A": [[5.037, 5.214, 0.0], [-5.037, 5.214, 0.0], [0.0, 0.0, 56.0]], "symbols": "O O Hf Hf O O O O Hf Hf O O O O Hf Hf O O O O Hf Hf O O O O Hf Hf O O O O Hf Hf O O O O Hf Hf O O O O Hf Hf O O O O Hf Hf O O O O Hf Hf O O O O Hf Hf O O O O Hf Hf O O O O Hf Hf O O O O Hf Hf O O O O Hf Hf O O O O Hf Hf O O Cs Cl Pt Cl Cl Cl Cl Cl Cs Cs Cl Pt Cl Cl Cl Cl Cl Cs Cs Cl Pt Cl Cl Cl Cl Cl Cs Cs Cl Pt Cl Cl Cl Cl Cl Cs", "substrate_atoms": 96, "positions_from_the_learned_potential_A": [[-0.46, 9.62, 7.54], [2.06, 3.42, 7.53], [-1.35, 8.16, 8.54], [1.17, 4.88, 8.54], [-2.55, 6.41, 9.35], [-0.03, 1.41, 9.35], [2.56, 3.92, 9.96], [0.04, 9.11, 9.96], [1.27, 2.38, 10.8], [-1.25, 5.45, 10.8], [0.63, 0.66, 11.74], [-1.88, 7.16, 11.74], [3.17, 4.57, 12.56], [0.65, 3.25, 12.56], [-1.23, 8.0, 13.5], [1.29, 5.03, 13.5], [-0.01, 6.46, 14.41], [-2.53, 6.58, 14.41], [0.01, 3.97, 14.88], [2.53, 3.85, 14.88], [1.23, 2.42, 15.79], [-1.29, 5.4, 15.79], [-3.18, 5.86, 16.73], [-0.66, 7.18, 16.73], [4.37, 4.57, 17.55], [1.86, 3.25, 17.55], [-1.29, 8.0, 18.48], [1.23, 5.03, 18.48], [-2.51, 6.46, 19.4], [0.01, 1.36, 19.4], [2.51, 3.97, 19.86], [-0.01, 9.06, 19.86], [1.29, 2.42, 20.78], [-1.23, 5.4, 20.78], [-4.39, 5.86, 21.72], [-1.84, 7.19, 21.69], [3.16, 4.57, 22.53], [0.65, 3.26, 22.54], [-1.24, 8.07, 23.48], [1.3, 5.02, 23.48], [0.04, 6.53, 24.32], [-2.48, 6.54, 24.21], [-0.04, 4.04, 24.85], [2.49, 3.82, 24.94], [1.17, 2.32, 25.59], [-1.37, 5.52, 25.63], [-3.05, 6.01, 26.58], [-0.47, 6.84, 26.77], [-0.46, 4.41, 7.54], [-2.98, 3.42, 7.53], [-1.35, 2.94, 8.54], [-3.86, 4.88, 8.54], [2.49, 6.41, 9.35], [-0.03, 6.62, 9.35], [-2.48, 3.92, 9.96], [0.04, 3.9, 9.96], [1.27, 7.59, 10.8], [3.79, 5.45, 10.8], [0.63, 5.87, 11.74], [3.15, 7.16, 11.74], [-1.86, 4.57, 12.56], [0.65, 8.46, 12.56], [-1.23, 2.79, 13.5], [-3.75, 5.03, 13.5], [-0.01, 1.24, 14.41], [2.51, 6.58, 14.41], [0.01, 9.19, 14.88], [-2.51, 3.85, 14.88], [1.23, 7.64, 15.79], [3.75, 5.4, 15.79], [1.86, 5.86, 16.73], [-0.66, 1.96, 16.73], [-0.66, 4.57, 17.55], [1.86, 8.47, 17.55], [-1.29, 2.79, 18.48], [-3.81, 5.03, 18.48], [2.53, 6.46, 19.4], [0.01, 6.58, 19.4], [-2.53, 3.97, 19.86], [-0.01, 3.85, 19.86], [1.29, 7.64, 20.78], [3.81, 5.4, 20.78], [0.66, 5.85, 21.72], [3.15, 7.16, 21.73], [-1.9, 4.54, 22.52], [0.63, 8.48, 22.53], [-1.27, 2.81, 23.48], [-3.79, 4.97, 23.48], [0.0, 1.26, 24.31], [2.55, 6.51, 24.42], [-0.04, 9.21, 24.95], [-2.56, 3.79, 24.9], [1.15, 7.48, 25.79], [3.76, 5.61, 25.98], [2.11, 6.12, 26.86], [-0.44, 2.02, 26.7], [2.26, 7.36, 48.33], [-0.26, 4.75, 48.47], [-0.25, 4.75, 46.11], [-0.29, 7.09, 46.11], [-0.22, 2.41, 46.11], [-2.59, 4.73, 46.1], [2.09, 4.77, 46.1], [-0.25, 4.75, 43.78], [-2.77, 7.36, 43.58], [2.26, 7.36, 43.52], [-0.25, 9.97, 43.35], [-0.25, 9.97, 41.01], [-0.25, 1.88, 41.01], [-0.25, 7.62, 41.01], [2.45, 4.75, 41.01], [-2.95, 4.75, 41.01], [-0.25, 9.97, 38.67], [2.27, 7.36, 38.49], [-2.77, 7.36, 38.49], [-0.25, 4.75, 38.31], [-0.25, 4.75, 35.97], [-0.25, 7.1, 35.97], [-0.25, 2.41, 35.97], [-2.59, 4.75, 35.97], [2.09, 4.75, 35.97], [-0.25, 4.75, 33.63], [-2.78, 7.36, 33.46], [2.27, 7.37, 33.43], [-0.26, 10.01, 33.14], [-0.29, 9.93, 30.84], [-0.39, 1.83, 30.81], [-0.19, 7.59, 31.01], [2.41, 4.78, 30.95], [-2.99, 4.68, 30.87], [-0.26, 9.69, 28.38], [-2.73, 7.39, 29.0]], "relaxed_positions_A": [[-0.46, 9.62, 7.54], [2.06, 3.42, 7.53], [-1.35, 8.16, 8.54], [1.17, 4.88, 8.54], [-2.55, 6.41, 9.35], [-0.03, 1.41, 9.35], [2.56, 3.92, 9.96], [0.04, 9.11, 9.96], [1.27, 2.38, 10.8], [-1.25, 5.45, 10.8], [0.63, 0.66, 11.74], [-1.88, 7.16, 11.74], [3.17, 4.57, 12.56], [0.65, 3.25, 12.56], [-1.23, 8.0, 13.5], [1.29, 5.03, 13.5], [-0.01, 6.46, 14.41], [-2.53, 6.58, 14.41], [0.01, 3.97, 14.88], [2.53, 3.85, 14.88], [1.23, 2.42, 15.79], [-1.29, 5.4, 15.79], [-3.18, 5.86, 16.73], [-0.66, 7.18, 16.73], [4.37, 4.57, 17.55], [1.86, 3.25, 17.55], [-1.29, 8.0, 18.48], [1.23, 5.03, 18.48], [-2.51, 6.46, 19.4], [0.01, 1.36, 19.4], [2.51, 3.97, 19.86], [-0.01, 9.06, 19.86], [1.29, 2.42, 20.78], [-1.23, 5.4, 20.78], [-4.38, 5.85, 21.71], [-1.83, 7.2, 21.69], [3.17, 4.57, 22.54], [0.66, 3.25, 22.54], [-1.24, 8.07, 23.47], [1.3, 5.02, 23.47], [0.04, 6.52, 24.31], [-2.48, 6.54, 24.22], [-0.03, 4.04, 24.85], [2.5, 3.82, 24.93], [1.17, 2.32, 25.59], [-1.36, 5.52, 25.64], [-3.06, 5.99, 26.57], [-0.49, 6.88, 26.75], [-0.46, 4.41, 7.54], [-2.98, 3.42, 7.53], [-1.35, 2.94, 8.54], [-3.86, 4.88, 8.54], [2.49, 6.41, 9.35], [-0.03, 6.62, 9.35], [-2.48, 3.92, 9.96], [0.04, 3.9, 9.96], [1.27, 7.59, 10.8], [3.79, 5.45, 10.8], [0.63, 5.87, 11.74], [3.15, 7.16, 11.74], [-1.86, 4.57, 12.56], [0.65, 8.46, 12.56], [-1.23, 2.79, 13.5], [-3.75, 5.03, 13.5], [-0.01, 1.24, 14.41], [2.51, 6.58, 14.41], [0.01, 9.19, 14.88], [-2.51, 3.85, 14.88], [1.23, 7.64, 15.79], [3.75, 5.4, 15.79], [1.86, 5.86, 16.73], [-0.66, 1.96, 16.73], [-0.66, 4.57, 17.55], [1.86, 8.47, 17.55], [-1.29, 2.79, 18.48], [-3.81, 5.03, 18.48], [2.53, 6.46, 19.4], [0.01, 6.58, 19.4], [-2.53, 3.97, 19.86], [-0.01, 3.85, 19.86], [1.29, 7.64, 20.78], [3.81, 5.4, 20.78], [0.67, 5.85, 21.71], [3.16, 7.17, 21.72], [-1.89, 4.55, 22.52], [0.64, 8.47, 22.53], [-1.27, 2.81, 23.47], [-3.79, 4.97, 23.48], [0.01, 1.26, 24.29], [2.56, 6.52, 24.39], [-0.03, 9.22, 24.95], [-2.56, 3.79, 24.9], [1.16, 7.47, 25.78], [3.76, 5.59, 25.91], [2.08, 6.06, 26.82], [-0.45, 2.0, 26.68], [2.26, 7.38, 48.3], [-0.26, 4.77, 48.44], [-0.26, 4.77, 46.09], [-0.29, 7.11, 46.08], [-0.22, 2.43, 46.08], [-2.6, 4.75, 46.07], [2.08, 4.79, 46.07], [-0.25, 4.77, 43.75], [-2.78, 7.38, 43.55], [2.26, 7.38, 43.49], [-0.26, 9.99, 43.32], [-0.26, 9.99, 40.98], [-0.25, 1.9, 40.98], [-0.26, 7.65, 40.98], [2.44, 4.77, 40.98], [-2.95, 4.77, 40.98], [-0.26, 9.99, 38.64], [2.26, 7.38, 38.46], [-2.78, 7.38, 38.46], [-0.26, 4.77, 38.28], [-0.26, 4.77, 35.94], [-0.25, 7.12, 35.94], [-0.26, 2.43, 35.94], [-2.6, 4.77, 35.94], [2.08, 4.77, 35.94], [-0.26, 4.78, 33.61], [-2.79, 7.37, 33.42], [2.29, 7.38, 33.42], [-0.25, 10.02, 33.2], [-0.27, 9.94, 30.89], [-0.36, 1.84, 30.84], [-0.18, 7.6, 31.04], [2.43, 4.78, 30.97], [-2.97, 4.71, 30.92], [-0.22, 9.74, 28.47], [-2.69, 7.39, 28.98]], "largest_force_eV_per_A": 0.079}, "notes_on_the_results": {"warnings": ["Cs₂PtCl₆'s bare levels, and so the dipole, are those of its partly filled plane, and may be far from a real surface's. So may the line-up, where the crystals hardly bond."]}, "run_times": ["structure search with the learned potential PET-MAD and D3 (132 atoms): 204 s on 16 vCPUs (Intel Xeon).", "r²SCAN+rVV10 potentials and edges of a bulk crystal in our DFT code, 2 runs (9 to 24 atoms): 8 to 12 s each on 16 vCPUs (AMD EPYC, Intel Xeon).", "HSE06 band edges of a bulk crystal in our DFT code (24 atoms): 25 s on 60 vCPUs (AMD EPYC).", "HSE06 band edges of a bulk crystal in our DFT code (9 atoms): 10 s on 16 vCPUs (AMD EPYC).", "r²SCAN+rVV10 relaxation of a slab in our DFT code, 3 runs (36 to 132 atoms): 27 to 326 s each on 16 vCPUs (AMD EPYC, Intel Xeon).", "r²SCAN+rVV10 single point of a slab in our DFT code, 3 runs (36 to 132 atoms): 35 to 216 s each on 16 vCPUs (AMD EPYC)."]}